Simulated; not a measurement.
{"series": "Wet etching by H₂O₂ with HF, as an oxidant, with 3 further water molecules: Si(SiH₃)–SiH₃, with OH or F on the centre", "what_changes": "the number of F groups on the centre", "about": "These values are gathered from the members' own records, and the series may have further members that aren't given here. A pair of members is compared in the methods that have both. The methods disagree on it if two put it in opposite orders, each by more than any stated margin, and it's otherwise too close to tell if one is within that margin. Signs are counted likewise. A percentage is null where the mean size is within the margin. Agreement between methods doesn't show that they're right.", "quantities": [{"quantity": "the free-energy barrier at 25 °C, in kJ/mol, as the largest rise from the separate reactants, their complex or an intermediate", "methods_and_checks": ["Each cluster is a free molecule, whose name gives the bond that breaks after a dash, or as atoms 1 and 2 of its SMILES, and one step's rate isn't a film's etch rate. The functionals' values are def2-TZVPD single points by PySCF 2.15.1, in SMD water unless another continuum is named, on B3LYP-D4's structures, which a learned potential proposed, and with B3LYP-D4's vibrations. Any CCSD(T) is Psi4 1.11's DLPNO, with MP2's correction to the basis limit and ωB97M-V's solvation. The separate reactants are the cluster alone, and the etchant with its waters, each at 1 mol/L but for water, which is pure. Every method's barrier is along the path whose top is the lowest found by ωB97M-V, though it may start from a minimum beside that path, and every method's highest free energy is on that same path, which needn't be the lowest by the other methods. These calculations missed their check against measurements. ωB97M-V's barriers are 13 kJ/mol (17%) off on average for molecules in water, and order 49 of 53 clearly different pairs rightly, but its differences are about as far off as the measured ones are large. Against films' etch rates it's 27 kJ/mol (30%) off for Si, Ge and their compounds, and 44 (54%) too low for metals' oxides. It orders only 24 of 35 clear pairs of films rightly, and wrongly makes nitride faster than silica in dilute HF, and Ge slower than Si in H₂O₂.", "In our oxidations by peroxides, ωB97M-V is on average 14 kJ/mol (about 12% of the barrier) above CCSD(T) at 100 highest saddles whose O–O is over 1.7 Å, by up to 49, but on average level with it at 292 shorter ones. So a barrier with a long O–O is probably too high, and its choice between two mechanisms with unlike O–O lengths is unreliable.", "The products' complex is the lowest oxidised form that was found, which may lie further steps beyond the last saddle.", "The etchant's parts start together, and the cost of bringing them together from a dilute bath is left out."], "members": [{"member": "Si(SiH₃)(OH)₂–SiH₃", "note": "Oxidation in several steps. Its zero leaves out the coming together of HF and H₂O₂ from a dilute bath, whose free energy is +10 kJ/mol by ωB97M-V at 1 mol/L, from three waters round each.", "ωB97M-V": 89.4, "PBE0-D3(BJ)": 74.0, "r²SCAN-D4": 60.1, "LC-ωPBE-D3(BJ)": 107.5, "ωB97M-V in C-PCM": 93.6}, {"member": "Si(SiH₃)F₂–SiH₃", "note": "Oxidation in several steps. Its zero leaves out the coming together of HF and H₂O₂ from a dilute bath, whose free energy is +10 kJ/mol by ωB97M-V at 1 mol/L, from three waters round each.", "ωB97M-V": 69.0, "PBE0-D3(BJ)": 55.4, "r²SCAN-D4": 28.2, "LC-ωPBE-D3(BJ)": 83.8, "ωB97M-V in C-PCM": 79.8}], "agreement": {"margin": 4.0, "all methods": {"on_each_member's_sign": {"agree": 2, "disagree": 0}, "on_each_pair's_order": {"agree": 1, "disagree": 0}}, "PBE0-D3(BJ) against ωB97M-V": {"on_each_member's_sign": {"agree": 2, "disagree": 0}, "on_each_pair's_order": {"agree": 1, "disagree": 0}, "mean_difference": -14.5, "mean_absolute_difference_as_percent_of_the_mean_size": 18.3, "mean_absolute_difference_in_changes_between_members_as_percent_of_their_mean_size": 8.8}, "r²SCAN-D4 against ωB97M-V": {"on_each_member's_sign": {"agree": 2, "disagree": 0}, "on_each_pair's_order": {"agree": 1, "disagree": 0}, "mean_difference": -35.0, "mean_absolute_difference_as_percent_of_the_mean_size": 44.3, "mean_absolute_difference_in_changes_between_members_as_percent_of_their_mean_size": 56.4}, "LC-ωPBE-D3(BJ) against ωB97M-V": {"on_each_member's_sign": {"agree": 2, "disagree": 0}, "on_each_pair's_order": {"agree": 1, "disagree": 0}, "mean_difference": 16.4, "mean_absolute_difference_as_percent_of_the_mean_size": 20.8, "mean_absolute_difference_in_changes_between_members_as_percent_of_their_mean_size": 16.2}, "ωB97M-V in C-PCM against ωB97M-V": {"on_each_member's_sign": {"agree": 2, "disagree": 0}, "on_each_pair's_order": {"agree": 1, "disagree": 0}, "mean_difference": 7.5, "mean_absolute_difference_as_percent_of_the_mean_size": 9.5, "mean_absolute_difference_in_changes_between_members_as_percent_of_their_mean_size": 32.4}}}, {"quantity": "the path's highest free energy above the separate reactants at 25 °C, in kJ/mol", "methods_and_checks": ["Each cluster is a free molecule, whose name gives the bond that breaks after a dash, or as atoms 1 and 2 of its SMILES, and one step's rate isn't a film's etch rate. The functionals' values are def2-TZVPD single points by PySCF 2.15.1, in SMD water unless another continuum is named, on B3LYP-D4's structures, which a learned potential proposed, and with B3LYP-D4's vibrations. Any CCSD(T) is Psi4 1.11's DLPNO, with MP2's correction to the basis limit and ωB97M-V's solvation. The separate reactants are the cluster alone, and the etchant with its waters, each at 1 mol/L but for water, which is pure. Every method's barrier is along the path whose top is the lowest found by ωB97M-V, though it may start from a minimum beside that path, and every method's highest free energy is on that same path, which needn't be the lowest by the other methods. These calculations missed their check against measurements. ωB97M-V's barriers are 13 kJ/mol (17%) off on average for molecules in water, and order 49 of 53 clearly different pairs rightly, but its differences are about as far off as the measured ones are large. Against films' etch rates it's 27 kJ/mol (30%) off for Si, Ge and their compounds, and 44 (54%) too low for metals' oxides. It orders only 24 of 35 clear pairs of films rightly, and wrongly makes nitride faster than silica in dilute HF, and Ge slower than Si in H₂O₂.", "In our oxidations by peroxides, ωB97M-V is on average 14 kJ/mol (about 12% of the barrier) above CCSD(T) at 100 highest saddles whose O–O is over 1.7 Å, by up to 49, but on average level with it at 292 shorter ones. So a barrier with a long O–O is probably too high, and its choice between two mechanisms with unlike O–O lengths is unreliable.", "The products' complex is the lowest oxidised form that was found, which may lie further steps beyond the last saddle.", "The etchant's parts start together, and the cost of bringing them together from a dilute bath is left out."], "members": [{"member": "Si(SiH₃)(OH)₂–SiH₃", "ωB97M-V": 89.4, "PBE0-D3(BJ)": 74.0, "r²SCAN-D4": 60.1, "LC-ωPBE-D3(BJ)": 107.5, "ωB97M-V in C-PCM": 93.6}, {"member": "Si(SiH₃)F₂–SiH₃", "ωB97M-V": 69.0, "PBE0-D3(BJ)": 55.4, "r²SCAN-D4": 28.2, "LC-ωPBE-D3(BJ)": 83.8, "ωB97M-V in C-PCM": 79.8}], "agreement": {"margin": 4.0, "all methods": {"on_each_member's_sign": {"agree": 2, "disagree": 0}, "on_each_pair's_order": {"agree": 1, "disagree": 0}}, "PBE0-D3(BJ) against ωB97M-V": {"on_each_member's_sign": {"agree": 2, "disagree": 0}, "on_each_pair's_order": {"agree": 1, "disagree": 0}, "mean_difference": -14.5, "mean_absolute_difference_as_percent_of_the_mean_size": 18.3, "mean_absolute_difference_in_changes_between_members_as_percent_of_their_mean_size": 8.8}, "r²SCAN-D4 against ωB97M-V": {"on_each_member's_sign": {"agree": 2, "disagree": 0}, "on_each_pair's_order": {"agree": 1, "disagree": 0}, "mean_difference": -35.0, "mean_absolute_difference_as_percent_of_the_mean_size": 44.3, "mean_absolute_difference_in_changes_between_members_as_percent_of_their_mean_size": 56.4}, "LC-ωPBE-D3(BJ) against ωB97M-V": {"on_each_member's_sign": {"agree": 2, "disagree": 0}, "on_each_pair's_order": {"agree": 1, "disagree": 0}, "mean_difference": 16.4, "mean_absolute_difference_as_percent_of_the_mean_size": 20.8, "mean_absolute_difference_in_changes_between_members_as_percent_of_their_mean_size": 16.2}, "ωB97M-V in C-PCM against ωB97M-V": {"on_each_member's_sign": {"agree": 2, "disagree": 0}, "on_each_pair's_order": {"agree": 1, "disagree": 0}, "mean_difference": 7.5, "mean_absolute_difference_as_percent_of_the_mean_size": 9.5, "mean_absolute_difference_in_changes_between_members_as_percent_of_their_mean_size": 32.4}}}]}